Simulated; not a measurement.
{"material": "Cmc2₁ SrBi₂Ta₂O₉(110) on P6₃/mmc InGaO₃(0001)", "family": "junctions of semiconductors and insulators", "design": {"substrate": "InGaO3", "film": "SrBi2Ta2O9", "fit": 1}, "method": "One abrupt interface between two stoichiometric slabs in vacuum, at 0 K, with the film strained to the substrate. Indices are on the axes of each space group's standard setting. Each crystal was relaxed beforehand in r²SCAN+rVV10 in VASP. The learned potential PET-MAD ranked its faces and endings, and with D3 chose the arrangement, and but for magnetic metals and some other magnets set the film's thinning and inner displacements and each slab's far face, which DFT holds as they are. r²SCAN+rVV10 in our DFT code (PAW, 480 eV, dipole correction) relaxed up to 6 Å on each side of the interface, and the same atoms of each slab alone, for up to three pairs of endings. The values are those of the pair with the highest work of separation less the cost of its two cuts, which is the potential's less what the bare slabs gain in DFT. Band edges are those of the unstrained bulk crystals in HSE06, plus any spin–orbit shift from r²SCAN in VASP, lined up by the atoms' potentials in each slab's middle, and followed to the interface along any field there.", "check_against_measurements": {"summary": "The valence offsets were compared with published measurements on 103 pairs, whatever face was measured, and the conduction offsets on 40, many of them derived from measured gaps. They were 0.91 and 0.93 eV off (root mean square). Half of the valence offsets were within 0.38 eV, but 19 missed by over 1 eV, and the worst by 3.9 eV. Sorted afterwards, those with a face that is said to be made neutral by a partly filled plane, or with a warning of a field, did no better than predicting no change, and those with a gap of over 6 eV were about 1.2 eV off. The work and the dipole are unchecked. About a fifth of the library was added after this comparison: most of its magnets, ordered alloys and semimetals, every crystal of over 24 atoms, and those with Pr, Nd or a noble gas.", "properties": {"valence offset": {"bar": "missed, with a mean error in a change of 0.92 eV, against a bar of 0.35 and 1.76 for predicting no change", "least_change_taken_as_resolved": "0.95 eV"}, "conduction offset": {"bar": "missed, with a mean error in a change of 0.70 eV, against a bar of 0.35 and 1.42 for predicting no change", "least_change_taken_as_resolved": "0.95 eV"}}}, "known_limit": "Our DFT code often warns that a k-mesh, which is shifted off Γ, lacks the crystal's symmetry. For 107 bulk crystals with that warning, the HSE06 gaps were within 0.1 eV of VASP's. Its effect on the slabs is untested.", "warnings": ["Only those faces of SrBi₂Ta₂O₉ that have small cells were tried, so it may have one of lower energy.", "Nothing tests how far the two crystals would react in time, or whether this interface could be grown. Other faces, endings or oxygen contents can give very different values."], "caution": "Some of these results are doubtful; see the notes after them.", "substrate": {"formula": "InGaO3", "space_group": "P6_3/mmc", "lattice_lengths_A": [3.322, 3.322, 12.027], "face": "(0001)", "cells_in_the_ending": 2, "outer_planes_before_relaxing": "GaO, O₂ at 2.0 Å", "on_the_relaxed_bare_face": "each element's outermost atom lies at a depth of 0.0 Å for O, 0.7 Å for Ga and 3.5 Å for In", "hse06_gap_eV": 3.3, "r2scan_rvv10_gap_without_spin_orbit_coupling_eV": 2.19, "spin_orbit_coupling_included": true, "bare_ionisation_energy_eV": 8.01, "bare_electron_affinity_eV": 4.71}, "film": {"formula": "SrBi2Ta2O9", "space_group": "Cmc2_1", "lattice_lengths_A": [24.755, 5.533, 5.518], "face": "(110)", "cells_in_the_ending": 1, "outer_planes_before_relaxing": "BiO, O at 0.4 Å, O at 0.7 Å, Ta at 1.2 Å (the cut goes through a plane of BiO₃, and leaves it partly filled, with BiO)", "on_the_relaxed_bare_face": "each element's outermost atom lies at a depth of 0.0 Å for O, 0.5 Å for Bi, 1.6 Å for Ta and 1.6 Å for Sr", "note": "The lattice lengths are the unstrained crystal's, and the bare levels the strained film's.", "hse06_gap_eV": 3.74, "r2scan_rvv10_gap_without_spin_orbit_coupling_eV": 2.9, "spin_orbit_coupling_included": true, "bare_ionisation_energy_eV": 7.14, "bare_electron_affinity_eV": 3.4}, "fit": "1 cell of SrBi₂Ta₂O₉(110) on 8 of InGaO₃(0001), with [001] along [01-10], in 76.4 Å² and 232 atoms; the film is strained by +4.8% and +4.3% in the plane and −2.0% along its normal", "values": {"valence_offset_eV": 0.44, "conduction_offset_eV": 0.88, "work_of_separation_J_per_m2": 1.65, "shortest_distance_across_A": 1.86, "interface_dipole_eV": -0.42, "alignment": "staggered (type II), with the lower conduction edge in InGaO₃ and the higher valence edge in SrBi₂Ta₂O₉"}, "standard_errors": {}, "definitions": {"valence_offset_eV": "The film's valence edge less the substrate's.", "conduction_offset_eV": "The film's conduction edge less the substrate's.", "work_of_separation_J_per_m2": "The energy to part the interface into two relaxed slabs, with the film still strained.", "shortest_distance_across_A": "The shortest distance between an atom of the substrate and one of the film.", "interface_dipole_eV": "How far joining raises the film's levels against the substrate's, from where a common vacuum level puts them."}, "search": ["the learned potential PET-MAD, with D3's dispersion, relaxed 48 placings of 3 pairs of endings, and has a work of separation of 1.62 J/m² for this one", "InGaO₃(0001) is made neutral by a partly filled outer plane, and ends, before relaxing and in 2 cells of its face, in GaO, O₂ at 2.0 Å", "SrBi₂Ta₂O₉ ends, before relaxing and in one cell of its face, in BiO, O at 0.4 Å, O at 0.7 Å, Ta at 1.2 Å (the cut goes through a plane of BiO₃, and leaves it partly filled, with BiO)"], "other_endings": ["in the same DFT with SrBi₂Ta₂O₉ ending in O, BiO at 0.8 Å, TaO₂ at 1.3 Å, SrO₂ at 1.7 Å (the cut goes through a plane of BiO₂, and leaves it partly filled, with O), which ranks 0.27 J/m² behind: valence offset +1.22 eV, conduction offset +1.66 eV, dipole +0.45 eV and work of separation 1.33 J/m², with a bare ionisation energy of 7.23 eV for SrBi₂Ta₂O₉ and O–Ga nearest across (its joined cell's furthest atom, of Ga, moved 2.17 Å; less sure, for a rearranged joined cell, the start of a reaction or of mixing and a slab that may have changed form)", "in the same DFT with SrBi₂Ta₂O₉ ending in O, BiO at 1.0 Å, TaO₂ at 1.5 Å, SrO₂ at 1.9 Å (the cut goes through a plane of BiO₃, and leaves it partly filled, with O), which ranks 0.40 J/m² behind: valence offset −0.18 eV, conduction offset +0.26 eV, dipole −0.82 eV and work of separation 1.20 J/m², with a bare ionisation energy of 7.37 eV for SrBi₂Ta₂O₉ and O–Ga nearest across (its joined cell's furthest atom, of Ga, moved 1.42 Å; less sure, for a rearranged joined cell and a slab that may have changed form)"], "bonding": "shortest distance across 1.86 Å (O–Ga, the film's atom first); contacts within 1.17 times their covalent radii and 0.7 Å of both atoms' shortest: O–Ga 6.5 per nm² at 1.86–2.07 Å, Ta–O 2.6 per nm² at 2.20–2.35 Å, Bi–O 3.9 per nm² at 2.21–2.40 Å, Sr–O 2.6 per nm² at 2.45–2.58 Å", "structure": {"cell_A": [[-4.982, -2.877, 0.0], [6.643, -11.506, 0.0], [0.0, 0.0, 56.0]], "symbols": "Ga O O O In In O O Ga O Ga O O O In In O O Ga O Ga O O O In In O O O Ga Ga O O O In In O O Ga O Ga O O O In In O O Ga O Ga O O O In In O O O Ga Ga O O O In In O O Ga O Ga O O O In In O O Ga O Ga O O O In In O O O Ga Ga O O O In In O O Ga O Ga O O O In In O O Ga O Ga O O O In In O O O Ga O Bi O O Ta O Sr O O Ta O O Bi O O Bi O O Ta O O Sr O Ta O O O Bi Bi O O O Ta O Sr O O Ta O O Bi O O Bi O O Ta O O Sr O Ta O O O Bi Bi O O O Ta O Sr O O Ta O O Bi O O Bi O O Ta O O Sr O Ta O O O Bi Bi O O O Ta O Sr O O Ta O O Bi O O Bi O O Ta O O Sr O Ta O O Bi O", "substrate_atoms": 120, "positions_from_the_learned_potential_A": [[2.03, -10.34, 8.31], [1.26, -8.86, 7.61], [3.28, -7.69, 10.18], [1.7, -10.52, 10.09], [4.94, -8.65, 11.13], [1.69, -8.61, 11.29], [1.65, -6.72, 12.3], [0.01, -9.58, 12.22], [1.66, -6.71, 14.21], [4.98, -8.63, 14.21], [-0.0, -9.59, 14.21], [1.66, -8.63, 14.21], [1.66, -6.71, 16.17], [-0.0, -9.59, 16.17], [4.98, -8.63, 17.22], [1.66, -8.63, 17.22], [3.32, -7.67, 18.27], [1.66, -10.55, 18.27], [3.32, -7.67, 20.23], [4.98, -8.63, 20.23], [1.66, -10.55, 20.23], [1.66, -8.63, 20.23], [3.32, -7.56, 22.18], [1.57, -10.58, 22.21], [4.88, -8.63, 23.2], [1.71, -8.64, 23.1], [1.55, -6.85, 24.35], [-0.43, -9.84, 24.77], [4.45, -9.4, 26.73], [4.04, -7.68, 26.47], [0.37, -7.46, 8.31], [-0.4, -5.99, 7.61], [1.62, -4.82, 10.18], [0.04, -7.65, 10.09], [3.28, -5.78, 11.13], [0.03, -5.73, 11.29], [-0.01, -3.84, 12.3], [-1.65, -6.7, 12.22], [-0.0, -3.84, 14.21], [3.32, -5.75, 14.21], [-1.66, -6.71, 14.21], [-0.0, -5.75, 14.21], [-0.0, -3.84, 16.17], [-1.66, -6.71, 16.17], [3.32, -5.75, 17.22], [-0.0, -5.75, 17.22], [1.66, -4.79, 18.27], [-0.0, -7.67, 18.27], [1.66, -4.79, 20.23], [3.32, -5.75, 20.23], [-0.0, -7.67, 20.23], [-0.0, -5.75, 20.23], [1.66, -4.84, 22.21], [-0.02, -7.77, 22.23], [3.28, -5.77, 23.44], [0.01, -5.79, 23.2], [0.23, -3.83, 24.44], [-1.62, -6.69, 24.31], [1.79, -5.37, 26.77], [0.94, -3.88, 26.15], [-1.29, -4.58, 8.31], [-2.06, -3.11, 7.61], [-0.04, -1.94, 10.18], [-1.62, -4.77, 10.09], [1.62, -2.9, 11.13], [-1.63, -2.86, 11.29], [4.97, -12.47, 12.3], [-3.31, -3.83, 12.22], [-1.66, -0.96, 14.21], [1.66, -2.88, 14.21], [-3.32, -3.84, 14.21], [-1.66, -2.88, 14.21], [-1.66, -0.96, 16.17], [-3.32, -3.84, 16.17], [1.66, -2.88, 17.22], [-1.66, -2.88, 17.22], [-0.0, -1.92, 18.27], [-1.66, -4.79, 18.27], [-0.0, -1.92, 20.23], [1.66, -2.88, 20.23], [-1.66, -4.79, 20.23], [-1.66, -2.88, 20.23], [0.11, -1.97, 22.17], [-1.58, -4.72, 22.2], [-3.21, -5.78, 23.16], [-1.6, -2.78, 23.19], [-1.59, -0.92, 24.15], [-3.21, -3.8, 24.22], [-3.16, -5.23, 26.81], [-3.12, -3.54, 26.01], [-2.95, -1.71, 8.31], [2.93, -11.74, 7.61], [4.94, -10.57, 10.18], [3.36, -13.4, 10.09], [6.6, -11.53, 11.13], [3.35, -11.49, 11.29], [3.31, -9.59, 12.3], [1.67, -12.46, 12.22], [3.32, -9.59, 14.21], [0.0, 0.0, 14.21], [1.66, -12.46, 14.21], [3.32, -11.51, 14.21], [3.32, -9.59, 16.17], [1.66, -12.46, 16.17], [0.0, 0.0, 17.22], [3.32, -11.51, 17.22], [4.98, -10.55, 18.27], [3.32, -13.42, 18.27], [4.98, -10.55, 20.23], [0.0, 0.0, 20.23], [3.32, -13.42, 20.23], [3.32, -11.51, 20.23], [4.95, -10.52, 22.13], [3.29, -13.4, 22.18], [6.61, -11.5, 23.08], [3.32, -11.49, 23.32], [3.23, -9.58, 24.19], [1.55, -12.5, 24.27], [-4.76, -2.76, 26.61], [1.0, -12.73, 26.0], [5.69, -11.22, 48.39], [1.64, -5.0, 47.94], [0.25, -2.05, 46.96], [0.01, -10.01, 47.29], [-0.81, -0.55, 46.83], [-0.16, -5.15, 47.0], [2.07, -11.2, 46.83], [-2.44, -6.92, 46.31], [3.93, -9.57, 46.38], [3.62, -7.74, 46.26], [2.1, -6.86, 47.1], [4.11, -12.5, 46.03], [-0.25, -6.64, 45.5], [1.73, -13.7, 45.67], [1.9, -8.55, 44.92], [1.18, -2.95, 44.97], [-0.57, -10.09, 44.61], [-2.48, -3.49, 44.47], [3.3, -13.41, 44.43], [2.0, -11.35, 44.35], [0.36, -4.9, 44.22], [4.75, -9.97, 43.99], [-1.86, -6.35, 43.86], [1.22, -9.67, 43.63], [4.44, -12.44, 43.19], [1.99, -13.95, 43.01], [0.16, -8.26, 42.7], [2.92, -5.53, 42.71], [-1.04, -4.61, 42.56], [0.15, -2.49, 42.54], [2.73, -9.55, 42.38], [0.26, -11.03, 42.23], [-0.6, -0.89, 41.83], [0.75, -5.43, 41.51], [2.57, -12.02, 41.38], [-1.7, -6.92, 41.24], [4.94, -10.7, 41.18], [3.96, -8.8, 40.91], [2.92, -7.22, 40.82], [-1.83, -1.94, 40.59], [0.53, -7.33, 40.5], [-4.31, -3.4, 40.42], [2.74, -9.88, 39.68], [1.77, -3.78, 39.58], [0.26, -11.36, 39.48], [-1.95, -4.61, 39.27], [-2.75, -2.91, 39.18], [2.71, -12.6, 38.9], [1.02, -5.9, 38.84], [5.38, -11.14, 38.71], [-1.46, -7.41, 38.57], [1.8, -10.82, 38.26], [-1.58, -2.13, 37.84], [-4.05, -3.59, 37.73], [0.81, -9.35, 37.55], [3.41, -6.49, 37.52], [-0.4, -5.7, 37.26], [0.79, -3.58, 37.25], [3.36, -10.65, 37.08], [0.89, -12.12, 36.94], [0.03, -1.98, 36.54], [1.38, -6.53, 36.22], [3.2, -13.11, 36.09], [-1.07, -8.01, 35.95], [5.57, -11.8, 35.89], [4.59, -9.9, 35.62], [3.55, -8.32, 35.53], [-1.2, -3.03, 35.29], [1.16, -8.42, 35.21], [-3.68, -4.49, 35.13], [3.37, -10.98, 34.39], [2.41, -4.88, 34.29], [0.89, -12.45, 34.19], [-1.32, -5.7, 33.98], [-2.12, -4.0, 33.89], [-3.3, -2.19, 33.61], [1.65, -7.0, 33.55], [-0.63, -0.73, 33.41], [-0.82, -8.5, 33.28], [2.44, -11.92, 32.97], [-0.95, -3.22, 32.54], [-3.38, -4.71, 32.39], [1.44, -10.51, 32.2], [4.16, -7.46, 32.01], [0.31, -6.73, 31.92], [1.36, -4.68, 31.99], [4.0, -11.76, 31.79], [1.49, -13.26, 31.75], [0.65, -3.05, 31.21], [2.01, -7.45, 30.62], [-2.84, -2.65, 30.95], [-0.29, -9.0, 30.44], [-0.41, -1.44, 30.66], [5.18, -10.87, 30.4], [4.12, -9.37, 30.25], [-0.7, -4.19, 30.03], [1.79, -9.2, 29.41], [-3.15, -5.82, 29.7], [4.21, -12.06, 29.1], [3.01, -5.63, 28.79], [1.59, -13.41, 29.13], [-0.87, -6.62, 28.33], [-1.68, -4.87, 28.58], [-2.92, -3.36, 28.66], [2.31, -7.8, 27.6], [-0.26, -1.68, 28.19], [-0.31, -9.24, 27.65], [3.05, -12.93, 27.88], [-0.61, -4.05, 27.24], [2.18, -11.58, 27.01], [0.56, -7.18, 26.43], [-2.29, -1.98, 26.59]], "relaxed_positions_A": [[2.03, -10.34, 8.31], [1.26, -8.86, 7.61], [3.28, -7.69, 10.18], [1.7, -10.52, 10.09], [4.94, -8.65, 11.13], [1.69, -8.61, 11.29], [1.65, -6.72, 12.3], [0.01, -9.58, 12.22], [1.66, -6.71, 14.21], [4.98, -8.63, 14.21], [0.0, -9.59, 14.21], [1.66, -8.63, 14.21], [1.66, -6.71, 16.17], [0.0, -9.59, 16.17], [4.98, -8.63, 17.22], [1.66, -8.63, 17.22], [3.32, -7.67, 18.27], [1.66, -10.55, 18.27], [3.32, -7.67, 20.23], [4.98, -8.63, 20.23], [1.66, -10.55, 20.23], [1.66, -8.63, 20.23], [3.31, -7.57, 22.17], [1.57, -10.58, 22.2], [4.88, -8.63, 23.21], [1.7, -8.64, 23.13], [1.55, -6.84, 24.34], [-0.41, -9.84, 24.76], [4.44, -9.39, 26.72], [4.04, -7.67, 26.47], [0.37, -7.46, 8.31], [-0.4, -5.99, 7.61], [1.62, -4.82, 10.18], [0.04, -7.65, 10.09], [3.28, -5.78, 11.13], [0.03, -5.73, 11.29], [-0.01, -3.84, 12.3], [-1.65, -6.7, 12.22], [0.0, -3.84, 14.21], [3.32, -5.75, 14.21], [-1.66, -6.71, 14.21], [0.0, -5.75, 14.21], [0.0, -3.84, 16.17], [-1.66, -6.71, 16.17], [3.32, -5.75, 17.22], [0.0, -5.75, 17.22], [1.66, -4.79, 18.27], [0.0, -7.67, 18.27], [1.66, -4.79, 20.23], [3.32, -5.75, 20.23], [0.0, -7.67, 20.23], [0.0, -5.75, 20.23], [1.66, -4.84, 22.2], [-0.03, -7.77, 22.22], [3.28, -5.77, 23.44], [0.01, -5.8, 23.21], [0.22, -3.83, 24.43], [-1.63, -6.69, 24.31], [1.79, -5.37, 26.78], [0.93, -3.89, 26.15], [-1.29, -4.58, 8.31], [-2.06, -3.11, 7.61], [-0.04, -1.94, 10.18], [-1.62, -4.77, 10.09], [1.62, -2.9, 11.13], [-1.63, -2.86, 11.29], [4.97, -12.47, 12.3], [-3.31, -3.83, 12.22], [-1.66, -0.96, 14.21], [1.66, -2.88, 14.21], [-3.32, -3.84, 14.21], [-1.66, -2.88, 14.21], [-1.66, -0.96, 16.17], [-3.32, -3.84, 16.17], [1.66, -2.88, 17.22], [-1.66, -2.88, 17.22], [0.0, -1.92, 18.27], [-1.66, -4.79, 18.27], [0.0, -1.92, 20.23], [1.66, -2.88, 20.23], [-1.66, -4.79, 20.23], [-1.66, -2.88, 20.23], [0.1, -1.97, 22.16], [-1.58, -4.73, 22.19], [-3.21, -5.78, 23.17], [-1.6, -2.79, 23.19], [-1.59, -0.93, 24.14], [-3.22, -3.8, 24.22], [-3.17, -5.24, 26.8], [-3.11, -3.54, 26.01], [-2.95, -1.71, 8.31], [2.93, -11.74, 7.61], [4.94, -10.57, 10.18], [3.36, -13.4, 10.09], [6.6, -11.53, 11.13], [3.35, -11.49, 11.29], [3.31, -9.59, 12.3], [1.67, -12.46, 12.22], [3.32, -9.59, 14.21], [0.0, 0.0, 14.21], [1.66, -12.46, 14.21], [3.32, -11.51, 14.21], [3.32, -9.59, 16.17], [1.66, -12.46, 16.17], [0.0, 0.0, 17.22], [3.32, -11.51, 17.22], [4.98, -10.55, 18.27], [3.32, -13.42, 18.27], [4.98, -10.55, 20.23], [0.0, 0.0, 20.23], [3.32, -13.42, 20.23], [3.32, -11.51, 20.23], [4.95, -10.52, 22.13], [3.3, -13.41, 22.17], [6.62, -11.5, 23.1], [3.32, -11.49, 23.32], [3.23, -9.58, 24.18], [1.56, -12.51, 24.26], [-4.76, -2.76, 26.58], [1.0, -12.73, 25.99], [5.7, -11.2, 48.38], [1.65, -4.97, 47.92], [0.27, -2.02, 46.95], [0.02, -9.99, 47.28], [-0.8, -0.53, 46.82], [-0.15, -5.13, 46.99], [2.08, -11.17, 46.82], [-2.43, -6.89, 46.29], [3.94, -9.54, 46.37], [3.63, -7.72, 46.25], [2.11, -6.83, 47.08], [4.12, -12.48, 46.01], [-0.24, -6.62, 45.49], [1.74, -13.68, 45.66], [1.91, -8.52, 44.91], [1.19, -2.93, 44.96], [-0.56, -10.06, 44.59], [-2.47, -3.47, 44.46], [3.31, -13.39, 44.42], [2.01, -11.33, 44.34], [0.37, -4.88, 44.2], [4.76, -9.95, 43.98], [-1.85, -6.33, 43.84], [1.23, -9.65, 43.61], [4.45, -12.42, 43.18], [2.0, -13.93, 43.0], [0.17, -8.24, 42.69], [2.93, -5.5, 42.69], [-1.03, -4.59, 42.54], [0.16, -2.46, 42.53], [2.74, -9.53, 42.36], [0.27, -11.0, 42.22], [-0.59, -0.86, 41.82], [0.76, -5.41, 41.5], [2.58, -11.99, 41.37], [-1.69, -6.9, 41.23], [4.95, -10.68, 41.17], [3.97, -8.78, 40.9], [2.93, -7.2, 40.81], [-1.82, -1.91, 40.57], [0.54, -7.3, 40.49], [-4.3, -3.37, 40.41], [2.75, -9.86, 39.67], [1.79, -3.76, 39.57], [0.27, -11.33, 39.47], [-1.94, -4.59, 39.26], [-2.74, -2.89, 39.17], [2.72, -12.58, 38.89], [1.03, -5.88, 38.83], [5.39, -11.11, 38.7], [-1.44, -7.39, 38.56], [1.82, -10.8, 38.25], [-1.57, -2.1, 37.82], [-4.04, -3.57, 37.71], [0.82, -9.32, 37.53], [3.42, -6.47, 37.51], [-0.39, -5.68, 37.25], [0.8, -3.56, 37.24], [3.37, -10.62, 37.07], [0.9, -12.1, 36.93], [0.05, -1.96, 36.53], [1.39, -6.51, 36.21], [3.21, -13.09, 36.08], [-1.06, -7.99, 35.94], [5.58, -11.78, 35.88], [4.6, -9.88, 35.6], [3.56, -8.29, 35.52], [-1.19, -3.01, 35.28], [1.17, -8.4, 35.2], [-3.67, -4.47, 35.11], [3.38, -10.95, 34.37], [2.42, -4.86, 34.27], [0.91, -12.43, 34.18], [-1.3, -5.68, 33.97], [-2.11, -3.98, 33.87], [-3.29, -2.17, 33.6], [1.66, -6.98, 33.54], [-0.62, -0.7, 33.4], [-0.81, -8.48, 33.26], [2.45, -11.9, 32.95], [-0.94, -3.2, 32.53], [-3.36, -4.7, 32.37], [1.44, -10.49, 32.16], [4.16, -7.44, 32.03], [0.31, -6.7, 31.92], [1.36, -4.66, 31.96], [4.01, -11.74, 31.77], [1.5, -13.24, 31.73], [0.65, -3.03, 31.21], [2.01, -7.44, 30.63], [-2.84, -2.63, 30.93], [-0.31, -9.0, 30.44], [-0.4, -1.41, 30.64], [5.2, -10.86, 30.38], [4.11, -9.37, 30.24], [-0.69, -4.16, 30.01], [1.8, -9.2, 29.47], [-3.15, -5.81, 29.68], [4.22, -12.04, 29.08], [3.01, -5.64, 28.82], [1.59, -13.4, 29.09], [-0.85, -6.62, 28.34], [-1.68, -4.86, 28.58], [-2.92, -3.35, 28.63], [2.32, -7.8, 27.61], [-0.26, -1.68, 28.18], [-0.33, -9.22, 27.64], [3.06, -12.91, 27.86], [-0.62, -4.05, 27.21], [2.17, -11.57, 26.98], [0.56, -7.18, 26.47], [-2.28, -1.97, 26.57]], "largest_force_eV_per_A": 0.071}, "notes_on_the_results": {"warnings": ["InGaO₃'s bare levels, and so the dipole, are those of its partly filled plane, and may be far from a real surface's. So may the line-up, where the crystals hardly bond.", "In the slab of SrBi₂Ta₂O₉, the elements' potentials have shifted from the bulk's by amounts that differ by 0.33 eV, and their mean places its edges.", "SrBi₂Ta₂O₉'s bare levels, and so the dipole, are those of its partly filled plane, and may be far from a real surface's. So may the line-up, where the crystals hardly bond.", "The joined cell has rearranged, moving an atom of Ga in InGaO₃ by 2.4 Å, and another search could end elsewhere.", "The crystals have begun to react or mix, and the values include that. These atoms have lost at least half of their shortest bonds to their own crystal, and are bonded to the other: 1 O of InGaO₃ (from Ga to Bi).", "Alone, the slab of SrBi₂Ta₂O₉ has rearranged, moving an atom of O by 1.7 Å. Its bare levels are that slab's, and the work is measured against it.", "In the joined cell, through much of the slab of SrBi₂Ta₂O₉, some distances between neighbours have changed by about 0.3 Å beyond any strain, so it may no longer have the structure that is named."]}, "run_times": ["structure search with the learned potential PET-MAD and D3 (232 atoms): 1,363 s on 16 vCPUs (AMD EPYC).", "r²SCAN+rVV10 potentials and edges of a bulk crystal in our DFT code, 2 runs (10 to 28 atoms): 6 to 16 s each on 16 vCPUs (AMD EPYC).", "HSE06 band edges of a bulk crystal in our DFT code (10 atoms): 8 s on 16 vCPUs (AMD EPYC).", "HSE06 band edges of a bulk crystal in our DFT code (28 atoms): 33 s on 60 vCPUs (AMD EPYC).", "r²SCAN+rVV10 relaxation of a slab in our DFT code, 8 runs (112 to 232 atoms): 110 to 3,694 s each on 16 vCPUs (AMD EPYC, Intel Xeon).", "r²SCAN+rVV10 single point of a slab in our DFT code, 7 runs (112 to 232 atoms): 55 to 674 s each on 16 vCPUs (AMD EPYC, Intel Xeon)."]}